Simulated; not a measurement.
{"material": "R-3m B₁₃C₂(01-12) on F-43m ZnS(110)", "family": "metals on semiconductors and insulators", "design": {"substrate": "ZnS", "film": "B13C2", "fit": 1}, "method": "One abrupt interface between two stoichiometric slabs in vacuum, at 0 K, with the film strained to the substrate. Indices are on the axes of each space group's standard setting. Each crystal was relaxed beforehand in r²SCAN+rVV10 in VASP. The learned potential PET-MAD ranked its faces and endings, and with D3 chose the arrangement, and but for magnetic metals and some other magnets set the film's thinning and inner displacements and each slab's far face, which DFT holds as they are. r²SCAN+rVV10 in our DFT code (PAW, 480 eV, dipole correction) relaxed up to 6 Å on each side of the interface, and the same atoms of each slab alone, for up to three pairs of endings. The values are those of the pair with the highest work of separation less the cost of its two cuts, which is the potential's less what the bare slabs gain in DFT. Band edges are those of the unstrained bulk crystals in HSE06, plus any spin–orbit shift from r²SCAN in VASP, lined up by the atoms' potentials in each slab's middle, and followed to the interface along any field there.", "check_against_measurements": {"summary": "The barriers were compared with published measurements on 249 pairs, whatever face was measured and with a pair's two barriers related by its measured gap, and were 0.45 eV off for electrons and 0.53 for holes (root mean square), with the largest misses on wide gaps. Their differences between two substrates under one metal beat predicting none, though for electrons only narrowly without the gaps of over 5 eV, but those between two metals on one substrate didn't: they were 0.44 eV off against 0.38, though 70% of those measured at 0.2 eV or more had the right sign. The works were compared with those of 62 pairs, mostly from liquid drops on ceramics or glass and then raised by 28% (the median by which the solid metals' calculated surface energies exceed their liquids' measured surface tensions), and were 0.76 J/m² too high on average, most of all on nitrides, SiC and diamond, and their differences were worse than predicting none (1.04 against 0.54 J/m²). The dipole is unchecked. Where two metals' barriers were calculated to differ by 0.65 eV or more, the measured difference was typically a third of that, so a ranking of metals is the calculation's, and may not hold in real contacts. The 25 electron barriers that were calculated at 0.6 eV or less, with 1.5 eV or more for holes, were 0.5 eV too low on average. About a fifth of the library was added after this comparison: most of its magnets, ordered alloys and semimetals, every crystal of over 24 atoms, and those with Pr, Nd or a noble gas. Eleven electron barriers with those metals, seven of them Cr's, were then 0.77 eV off, or 0.43 without Cr on BN, which was 2.2 eV too low. Three more were stopped unfinished.", "properties": {"electron barrier": {"bar": "missed, with an error in a change of substrate of 0.63 eV, against a bar of 0.40 and 1.31 for predicting no change", "least_change_taken_as_resolved": "0.65 eV"}, "hole barrier": {"bar": "missed, with an error in a change of substrate of 0.80 eV, against a bar of 0.40 and 1.71 for predicting no change", "least_change_taken_as_resolved": "0.8 eV"}}, "failed": {"a barrier's change between two metals on one substrate": "an error of 0.44 eV, against a bar of 0.40 and 0.38 for predicting no change", "work of separation": "an error in a change of 1.04 J/m², against a bar of 0.45 and 0.54 for predicting no change"}}, "known_limit": "Against measurements of liquid metals on crystals with a gap, this method's works of separation did worse than predicting no change. They are those of ideal, clean faces, and can be many times the measured ones, above all on diamond, SiC and nitrides. Our DFT code often warns that a k-mesh, which is shifted off Γ, lacks the crystal's symmetry. For 107 bulk crystals with that warning, the HSE06 gaps were within 0.1 eV of VASP's. Its effect on the slabs is untested.", "warnings": ["Nothing tests how far the two crystals would react in time, or whether this interface could be grown. Other faces, endings or oxygen contents can give very different values."], "caution": "Some of these results are doubtful; see the notes after them.", "substrate": {"formula": "ZnS", "space_group": "F-43m", "lattice_lengths_A": [5.37, 5.37, 5.37], "face": "(110)", "cells_in_the_ending": 1, "outer_planes_before_relaxing": "ZnS, ZnS at 1.9 Å", "on_the_relaxed_bare_face": "each element's outermost atom lies at a depth of 0.0 Å for S and 0.6 Å for Zn", "hse06_gap_eV": 3.4, "r2scan_rvv10_gap_without_spin_orbit_coupling_eV": 2.7, "spin_orbit_coupling_included": true, "bare_ionisation_energy_eV": 6.79, "bare_electron_affinity_eV": 3.39}, "film": {"formula": "B13C2", "space_group": "R-3m", "lattice_lengths_A": [5.644, 5.644, 12.078], "face": "(01-12)", "cells_in_the_ending": 1, "outer_planes_before_relaxing": "B₃, C at 0.6 Å, B₂ at 1.0 Å, B₃ at 1.5 Å", "on_the_relaxed_bare_face": "each element's outermost atom lies at a depth of 0.0 Å for B and 0.7 Å for C", "note": "The lattice lengths are the unstrained crystal's, and the bare levels the strained film's.", "bare_work_function_eV": 5.4}, "fit": "2 cells of B₁₃C₂(01-12) on 3 of ZnS(110), with [01-1-1] along [001], in 61.2 Å² and 150 atoms; the film is strained by +3.7% and +0.9% in the plane and −1.9% along its normal", "values": {"electron_barrier_eV": 2.06, "hole_barrier_eV": 1.35, "work_of_separation_J_per_m2": 1.93, "shortest_distance_across_A": 1.92, "interface_dipole_eV": -0.04}, "standard_errors": {}, "definitions": {"electron_barrier_eV": "The substrate's conduction edge less the Fermi level.", "hole_barrier_eV": "The Fermi level less the substrate's valence edge.", "work_of_separation_J_per_m2": "The energy to part the interface into two relaxed slabs, with the film still strained.", "shortest_distance_across_A": "The shortest distance between an atom of the substrate and one of the film.", "interface_dipole_eV": "How far joining raises the film's levels against the substrate's, from where a common vacuum level puts them."}, "search": ["the learned potential PET-MAD, with D3's dispersion, relaxed 48 placings of 3 pairs of endings, and has a work of separation of 2.16 J/m² for this one", "ZnS ends, before relaxing and in one cell of its face, in ZnS, ZnS at 1.9 Å", "B₁₃C₂ ends, before relaxing and in one cell of its face, in B₃, C at 0.6 Å, B₂ at 1.0 Å, B₃ at 1.5 Å"], "other_endings": ["in the same DFT with B₁₃C₂ ending in B₃, B₃ at 1.2 Å, C at 1.6 Å, B₂ at 2.1 Å, which ranks 0.98 J/m² behind: electron barrier 1.83 eV, hole barrier 1.57 eV, dipole −0.05 eV and work of separation 1.29 J/m², with a bare work function of 5.17 eV for B₁₃C₂ and B–S nearest across (its joined cell's furthest atom, of Zn, moved 1.38 Å; less sure, for a rearranged joined cell and the start of a reaction or of mixing)", "in the same DFT with B₁₃C₂ ending in C, B₂ at 0.4 Å, B₃ at 0.9 Å, B₂ at 1.4 Å, which ranks 1.00 J/m² behind: electron barrier 1.54 eV, hole barrier 1.86 eV, dipole +0.96 eV and work of separation 1.20 J/m², with a bare work function of 5.89 eV for B₁₃C₂ and B–S nearest across (its joined cell's furthest atom, of B, moved 0.76 Å)"], "bonding": "shortest distance across 1.92 Å (B–S, the film's atom first); contacts within 1.17 times their covalent radii and 0.7 Å of both atoms' shortest: B–S 6.5 per nm² at 1.92–2.12 Å, C–Zn 1.6 per nm² at 2.00 Å, B–Zn 3.3 per nm² at 2.01 Å", "structure": {"cell_A": [[0.0, 5.37, 0.0], [-11.392, 0.0, 0.0], [0.0, 0.0, 43.2]], "symbols": "Zn S Zn S Zn S Zn S Zn S Zn S Zn S Zn S Zn S Zn S Zn S Zn S Zn S Zn S Zn S Zn S Zn S Zn S Zn S Zn S Zn S Zn S Zn S Zn S Zn S Zn S Zn S Zn S Zn S Zn S B B B C B B B B B B B C B B B B B B C B B B B B B B C B B B B B B C B B B B B B B C B B B B B B C B B B B B B B C B B B B B B C B B B B B B B C B B B B B B C B B B B B B B C B B B", "substrate_atoms": 60, "positions_from_the_learned_potential_A": [[-5.7, 3.07, 7.7], [-3.8, 4.12, 7.14], [-7.59, 5.37, 9.08], [-5.7, 1.34, 9.18], [-5.7, 2.7, 11.09], [-7.59, 4.05, 11.04], [-3.8, 5.37, 12.96], [-5.7, 1.34, 12.96], [-5.7, 2.69, 14.86], [-3.8, 4.03, 14.86], [-7.6, 0.0, 16.75], [-5.7, 1.34, 16.75], [-5.7, 2.69, 18.65], [-7.6, 4.03, 18.65], [-7.55, 0.05, 20.5], [-5.69, 1.41, 20.67], [-5.69, 2.67, 22.77], [-7.56, 3.98, 22.3], [-8.19, 4.87, 24.28], [-5.69, 1.73, 24.99], [-1.9, 3.07, 7.7], [-0.0, 4.12, 7.14], [-3.8, 5.37, 9.08], [-1.9, 1.34, 9.18], [-1.9, 2.7, 11.09], [-3.8, 4.05, 11.04], [-0.0, 5.37, 12.96], [-1.9, 1.34, 12.96], [-1.9, 2.69, 14.86], [-0.0, 4.03, 14.86], [-3.8, 0.0, 16.75], [-1.9, 1.34, 16.75], [-1.9, 2.69, 18.65], [-3.8, 4.03, 18.65], [-3.84, 0.05, 20.5], [-1.89, 1.33, 20.53], [-1.88, 2.71, 22.4], [-3.83, 3.98, 22.3], [-3.19, 4.87, 24.28], [-1.79, 1.33, 24.27], [-9.5, 3.07, 7.7], [-7.6, 4.12, 7.14], [-11.39, 5.37, 9.08], [-9.49, 1.34, 9.18], [-9.49, 2.7, 11.09], [-11.39, 4.05, 11.04], [-7.6, 5.37, 12.96], [-9.49, 1.34, 12.96], [-9.49, 2.69, 14.86], [-7.6, 4.03, 14.86], [0.0, 0.0, 16.75], [-9.49, 1.34, 16.75], [-9.49, 2.69, 18.65], [0.0, 4.03, 18.65], [-11.39, 5.36, 20.56], [-9.49, 1.33, 20.53], [-9.5, 2.71, 22.4], [-11.39, 4.06, 22.47], [-11.38, 5.2, 24.56], [-9.59, 1.33, 24.27], [-2.84, 1.19, 36.06], [-3.64, 2.58, 35.83], [-2.04, 2.58, 35.83], [-5.69, 0.42, 35.41], [-4.33, 1.11, 35.21], [-1.35, 1.11, 35.21], [-2.84, 3.73, 34.77], [-5.69, 4.49, 34.84], [-2.84, 0.09, 34.71], [-1.36, 2.69, 34.25], [-4.33, 2.69, 34.25], [-5.69, 3.41, 33.88], [-1.94, 1.13, 33.48], [-3.74, 1.14, 33.48], [-2.84, 2.73, 33.26], [-5.69, 4.24, 32.49], [-0.9, 0.44, 32.26], [-4.78, 0.44, 32.26], [-2.84, 3.54, 31.86], [-1.45, 4.27, 31.47], [-4.23, 4.29, 31.48], [-5.69, 1.46, 31.07], [-2.83, 2.37, 31.0], [-5.68, 3.28, 30.95], [-4.22, 0.46, 30.56], [-1.45, 0.46, 30.55], [-2.83, 1.2, 30.15], [-4.76, 4.31, 29.79], [-0.89, 4.29, 29.74], [-5.68, 0.5, 29.57], [-2.82, 2.01, 28.74], [-3.69, 3.63, 28.62], [-1.89, 3.57, 28.49], [-5.68, 1.44, 28.27], [-4.32, 2.11, 27.85], [-1.42, 2.02, 27.62], [-2.85, 4.62, 27.32], [-5.69, 0.31, 27.39], [-2.94, 1.06, 27.23], [-1.44, 3.58, 26.73], [-4.33, 3.69, 26.97], [-5.68, 4.37, 26.87], [-2.24, 2.12, 25.94], [-4.0, 2.22, 26.13], [-3.01, 3.68, 25.84], [-8.54, 1.19, 36.06], [-9.34, 2.58, 35.83], [-7.73, 2.58, 35.83], [-11.39, 0.42, 35.41], [-10.03, 1.11, 35.21], [-7.05, 1.11, 35.21], [-8.54, 3.73, 34.77], [-11.39, 4.49, 34.84], [-8.54, 0.09, 34.71], [-7.05, 2.69, 34.25], [-10.02, 2.69, 34.25], [-11.39, 3.41, 33.88], [-7.63, 1.13, 33.48], [-9.44, 1.14, 33.48], [-8.54, 2.73, 33.26], [-11.38, 4.24, 32.49], [-6.6, 0.44, 32.26], [-10.47, 0.44, 32.26], [-8.54, 3.54, 31.86], [-7.15, 4.27, 31.47], [-9.92, 4.29, 31.48], [-11.39, 1.46, 31.07], [-8.53, 2.37, 31.0], [-11.37, 3.28, 30.95], [-9.92, 0.46, 30.56], [-7.15, 0.46, 30.55], [-8.53, 1.2, 30.15], [-10.48, 4.3, 29.74], [-6.6, 4.31, 29.79], [-11.38, 0.5, 29.48], [-8.55, 2.01, 28.74], [-9.47, 3.57, 28.49], [-7.68, 3.63, 28.62], [-11.38, 1.25, 27.97], [-9.95, 2.02, 27.62], [-7.05, 2.1, 27.84], [-8.52, 4.62, 27.32], [-11.38, 0.06, 27.14], [-8.42, 1.06, 27.23], [-7.04, 3.68, 26.97], [-9.92, 3.58, 26.73], [-11.38, 4.25, 26.34], [-7.37, 2.22, 26.13], [-9.13, 2.12, 25.94], [-8.36, 3.68, 25.84]], "relaxed_positions_A": [[-5.7, 3.07, 7.7], [-3.8, 4.12, 7.14], [-7.59, 5.37, 9.08], [-5.7, 1.34, 9.18], [-5.7, 2.7, 11.09], [-7.59, 4.05, 11.04], [-3.8, 5.37, 12.96], [-5.7, 1.34, 12.96], [-5.7, 2.69, 14.86], [-3.8, 4.03, 14.86], [-7.6, 0.0, 16.75], [-5.7, 1.34, 16.75], [-5.7, 2.69, 18.65], [-7.6, 4.03, 18.65], [-7.53, 0.04, 20.51], [-5.69, 1.41, 20.67], [-5.69, 2.62, 22.82], [-7.54, 3.96, 22.31], [-8.2, 4.9, 24.25], [-5.69, 1.63, 25.03], [-1.9, 3.07, 7.7], [-0.0, 4.12, 7.14], [-3.8, 5.37, 9.08], [-1.9, 1.34, 9.18], [-1.9, 2.7, 11.09], [-3.8, 4.05, 11.04], [0.0, 5.37, 12.96], [-1.9, 1.34, 12.96], [-1.9, 2.69, 14.86], [0.0, 4.03, 14.86], [-3.8, 0.0, 16.75], [-1.9, 1.34, 16.75], [-1.9, 2.69, 18.65], [-3.8, 4.03, 18.65], [-3.85, 0.04, 20.51], [-1.9, 1.32, 20.53], [-1.88, 2.7, 22.38], [-3.84, 3.96, 22.31], [-3.18, 4.89, 24.25], [-1.76, 1.34, 24.28], [-9.5, 3.07, 7.7], [-7.6, 4.12, 7.14], [-11.39, 5.37, 9.08], [-9.49, 1.34, 9.18], [-9.49, 2.7, 11.09], [-11.39, 4.05, 11.04], [-7.6, 5.37, 12.96], [-9.49, 1.34, 12.96], [-9.49, 2.69, 14.86], [-7.6, 4.03, 14.86], [0.0, 0.0, 16.75], [-9.49, 1.34, 16.75], [-9.49, 2.69, 18.65], [0.0, 4.03, 18.65], [-11.39, 5.37, 20.55], [-9.49, 1.32, 20.53], [-9.5, 2.7, 22.38], [-11.39, 4.05, 22.46], [-11.39, 5.17, 24.53], [-9.61, 1.34, 24.28], [-2.84, 1.26, 36.11], [-3.65, 2.66, 35.88], [-2.04, 2.66, 35.88], [-5.69, 0.49, 35.46], [-4.34, 1.18, 35.25], [-1.35, 1.18, 35.26], [-2.84, 3.8, 34.82], [-5.69, 4.57, 34.88], [-2.84, 0.17, 34.75], [-1.36, 2.76, 34.29], [-4.33, 2.76, 34.29], [-5.69, 3.48, 33.93], [-1.94, 1.21, 33.53], [-3.74, 1.21, 33.53], [-2.84, 2.8, 33.3], [-5.69, 4.32, 32.54], [-0.9, 0.51, 32.31], [-4.78, 0.52, 32.31], [-2.84, 3.61, 31.9], [-1.46, 4.35, 31.52], [-4.23, 4.36, 31.52], [-5.7, 1.53, 31.12], [-2.83, 2.44, 31.05], [-5.68, 3.35, 31.0], [-4.22, 0.54, 30.6], [-1.45, 0.53, 30.6], [-2.84, 1.28, 30.19], [-4.73, 4.37, 29.82], [-0.9, 4.36, 29.77], [-5.69, 0.55, 29.63], [-2.81, 2.07, 28.77], [-3.69, 3.68, 28.63], [-1.87, 3.63, 28.52], [-5.69, 1.52, 28.29], [-4.31, 2.13, 27.86], [-1.41, 2.07, 27.65], [-2.84, 4.67, 27.35], [-5.69, 0.15, 27.86], [-2.93, 1.08, 27.25], [-1.44, 3.63, 26.74], [-4.31, 3.7, 26.97], [-5.69, 4.33, 27.01], [-2.23, 2.13, 25.97], [-3.99, 2.2, 26.16], [-3.01, 3.68, 25.84], [-8.54, 1.26, 36.11], [-9.34, 2.66, 35.88], [-7.74, 2.66, 35.88], [-11.39, 0.49, 35.46], [-10.03, 1.18, 35.25], [-7.05, 1.18, 35.26], [-8.54, 3.8, 34.82], [-11.39, 4.57, 34.88], [-8.54, 0.17, 34.75], [-7.06, 2.76, 34.29], [-10.02, 2.76, 34.29], [-11.39, 3.48, 33.93], [-7.64, 1.21, 33.53], [-9.44, 1.21, 33.53], [-8.54, 2.8, 33.3], [-11.39, 4.32, 32.54], [-6.6, 0.51, 32.31], [-10.48, 0.52, 32.31], [-8.54, 3.61, 31.9], [-7.15, 4.35, 31.52], [-9.92, 4.36, 31.52], [-11.39, 1.53, 31.12], [-8.53, 2.44, 31.05], [-11.38, 3.35, 31.0], [-9.92, 0.54, 30.6], [-7.15, 0.53, 30.6], [-8.53, 1.28, 30.19], [-10.47, 4.36, 29.77], [-6.64, 4.36, 29.82], [-11.38, 0.57, 29.52], [-8.56, 2.07, 28.77], [-9.5, 3.63, 28.52], [-7.69, 3.68, 28.63], [-11.38, 1.29, 28.01], [-9.97, 2.07, 27.65], [-7.06, 2.13, 27.86], [-8.53, 4.67, 27.35], [-11.38, 0.11, 27.14], [-8.45, 1.08, 27.25], [-7.06, 3.7, 26.97], [-9.94, 3.63, 26.74], [-11.38, 4.29, 26.33], [-7.39, 2.2, 26.16], [-9.15, 2.13, 25.97], [-8.36, 3.68, 25.84]], "largest_force_eV_per_A": 0.058}, "notes_on_the_results": {"warnings": ["The crystals have begun to react or mix, and the values include that. These atoms have lost at least half of their shortest bonds to their own crystal, and are bonded to the other: 1 S of ZnS (from Zn to B)."]}, "run_times": ["structure search with the learned potential PET-MAD and D3 (150 atoms): 592 s on 16 vCPUs (AMD EPYC).", "r²SCAN+rVV10 potentials and edges of a bulk crystal in our DFT code (2 atoms): 4 s on 16 vCPUs (AMD EPYC).", "HSE06 band edges of a bulk crystal in our DFT code (2 atoms): 9 s on 16 vCPUs (Intel Xeon).", "r²SCAN+rVV10 relaxation of a slab in our DFT code, 8 runs (60 to 150 atoms): 73 to 2,338 s each on 16 vCPUs (AMD EPYC, Intel Xeon).", "r²SCAN+rVV10 single point of a slab in our DFT code, 7 runs (60 to 150 atoms): 37 to 236 s each on 16 vCPUs (AMD EPYC)."]}